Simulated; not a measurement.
{"film": "amorphous In–Ga–Zn oxide (In:Ga:Zn = 1:3:2)", "defect": "an added O₂ molecule", "series": "O₂ molecules in amorphous In–Ga–Zn oxide (In:Ga:Zn = 1:3:2), from site to site", "method": "Plane-wave PAW DFT in our DFT code, at the one k-point (¼, ¼, ¼) and at the film's own fixed lattice. r²SCAN found the structures, with the middle of a smooth cutoff at 330 eV in the searches and then at 540 eV. HSE06, DD-PBE0 and HISS are single points at those structures, at 510 eV. DD-PBE0 has 1/ε∞ = 0.294 of exact exchange, by the film's calculated ε∞, and HISS is a double range-separated hybrid. An even number of electrons was relaxed without spin, and then tested for a lower magnetic state in r²SCAN, but not in the hybrids. \"HSE06, relaxed\" is no single point, but has each structure converged again in HSE06. At each charge DFT relaxed starting structures about the site. Where a first round of those gave a form of the wanted sort, with an even number of electrons, a learned potential proposed more. The lowest form of that sort was taken, which needn't be the lowest in the cell. Where hops were searched, it then settled, step by step, into any lower minimum that it reaches with its charge kept, either over less than 0.2 eV or, if that minimum is no hop away, by a way no higher than its lowest hop. The film wasn't annealed about it. The two added O stay bonded: as a molecule at 0, a superoxide at −1 and a peroxide at −2. Unlike other even forms, the molecule was relaxed with spin, as a triplet, and has to keep at least 1.4 of its spin of 2 on its own atoms. Two separate added O may lie lower, and so may the charge −4, as two oxide ions. The first starts lay within about 3.5 Å of the chosen O, and were followed wherever they relaxed to. No dispersion correction was added, which would lower a molecule's energy in the film. Its turning and rattling are treated as harmonic vibrations, which is crude in a wide void. A hop moves the defect by over 1.5 Å, or changes which anions are bonded to each other. It keeps its charge all the way, and in r²SCAN has a barrier back of at least 0.15 eV. Ways on which the charge leaves for a band weren't aimed at, and don't count. A hop may only cross the void that it's in, and leaving that can take several times as much, so the lowest doesn't show how mobile it is. It starts beside its cell's widest void, so the barriers to leaving that are probably higher than those between narrower places. Only the triplet's moves to other voids were aimed at, and at most sites only to those in which the molecule has at least 1.6 of its spin. That shuts out narrow voids, and any where it shares its spin with the film's O. A way counts if it keeps 1.4 at every minimum, though it may have less at a saddle. Splitting, or bonding to the film's O as a singlet, may be easier. A hop's barrier is r²SCAN's highest saddle over the start, with no zero-point energy or correction for images. Where it has several, those within 0.1 eV of that one were tested too, and some lower ones, as where its prefactor is large. Its rate adds the waiting time over any of them that lengthens the wait by a quarter or more in some method. An untested one may still be the slowest. A rate is along that one way, and counts no time in any minimum but the start. A hop's end may fall further. A single hop may be undone, so these aren't the activation energies of diffusion. Climbing-image nudged elastic bands (NEBs) ran towards the likeliest neighbouring minima. A saddle was sought at each hump, and any that converged was relaxed down both sides, until saddles, or NEBs with no hump, joined the two ends, or a few rounds had run. The lowest hops found are given, with each sort of end in turn. Rates are from harmonic transition-state theory with quantum modes and no thermal expansion, times Skodje and Truhlar's tunnelling factor for a parabolic barrier. A prefactor is one saddle's rate divided by exp(−barrier/kT), so it includes the zero-point energy, which the barrier leaves out. Every method's rate has r²SCAN's prefactor, in which any other mode within 15 cm⁻¹ of zero counts as 15. The modes are the whole cell's, at the lower cutoff. Structures and charges are r²SCAN's. A way that was still unjoined after a few rounds of NEBs was dropped, unless those put it under every joined hop, in which case more were run. In, Ga and Zn count as bonded to O, F or N within 2.65, 2.35 and 2.5 Å, and to Cl within 0.35 more. Two anions are bonded within 2.1 Å, or 2.3 with Cl. A metal's count of O leaves out an added O₂. Its bond to O is broken or made if it passes that length by 0.15 Å on both sides.", "film's_making": "The film is modelled by 8 cubic, periodic and stoichiometric cells of 168 atoms, with no surface and no hydrogen of their own. A learned potential cooled each from a melt, at 10 K/ps from 1,900 to 700 K, at no pressure. r²SCAN relaxed the cells to zero pressure, though a cube keeps a shear stress of about 1 GPa, and aged them: it put a vacancy (neutral, and +2) or a proton at each O, or a hydride beside each metal atom, relaxed, undid that and relaxed again, and kept any form that was over 0.04 eV lower with no O–O or metal–metal bond. A wider search can still find lower ones. A sputtered or ALD film isn't made so, and its structure may differ.", "known_errors": "At 14 sites of seven such defects in two compositions, r²SCAN's search was repeated with about twice the starts and paths. Two, of F and Cl in an O's place, found lower starts and hadn't ended. Of the others' 14 lowest barriers, eight stayed within 0.05 eV, and six fell, by 3 to 23%, so a lower hop is often missed. Converged again in cells four times as large, in r²SCAN at the lower cutoff, 13 barriers moved by 0.06 eV (root mean square; 4% of their mean), and one of them by about 20%. Another, which moves 26 atoms, didn't converge there. At the same structures, 94 r²SCAN barriers, none of them O₂'s, differed in VASP by 0.05 eV (root mean square; 4% of their mean), and the oxide ion's by 9%. Against the RPA at the same structures, 131 barriers of F, Cl, N₂ and the oxide ion differed by 8% in r²SCAN, 4% in HSE06, 5% in DD-PBE0 and 14% in HISS (root mean squares, over their mean of 1.3 eV). These defects' prefactors weren't tested, and nor was the harmonic approximation.", "lab_check": "We know of no measured barrier or rate that is surely this defect's, so these values are unchecked.", "cell": {"atoms": "In12 Ga36 Zn24 O96", "side_Å": 12.93, "film's_density_g/cm³": 5.48}, "site": "cell 7, site 107, an O that was chosen beside its cell's widest void", "charges": [{"charge": "0", "start": {"it_is": "a triplet O₂ molecule", "bonds": ["O–O at 1.214 Å"], "its_anions": [{"atom": "O", "its_metals_(and_how_many_O_each_has)": "none", "Bader_charge_e": -0.08, "spin": 0.88}, {"atom": "O", "its_metals_(and_how_many_O_each_has)": "none", "Bader_charge_e": -0.06, "spin": 0.91}]}, "other_charges'_lowest_forms,_with_electrons_at_the_conduction_edge": {"−1": {"away_Å": 0.2, "over_this_start,_with_that_move_but_no_barrier_eV": {"r²SCAN": -0.93, "HSE06": -1.21, "DD-PBE0": -1.69, "HISS": -1.65, "HSE06, relaxed": -1.23}}, "−2": {"away_Å": 7.0, "over_this_start,_with_that_move_but_no_barrier_eV": {"r²SCAN": -1.36, "HSE06": -1.84, "DD-PBE0": -2.81, "HISS": -2.73, "HSE06, relaxed": -1.89}}}, "search": "24 relaxations at neighbouring places, 9 NEBs and 5 saddles, some of which may be the same", "hops": [{"hop": "O₂ moves to another place", "its_move_Å": 3.8, "saddles_on_the_way": 1, "film's_change": {"furthest_move": "O by 4.14 Å", "move_over_0.5_Å": "2 O", "bonds_broken": "1 Zn–O"}, "saddle": {"its_unstable_mode_moves_most": "O", "bonds": ["O–O at 1.220 Å"], "its_anions": [{"atom": "O", "its_metals_(and_how_many_O_each_has)": "none", "Bader_charge_e": -0.02, "spin": 0.96}, {"atom": "O", "its_metals_(and_how_many_O_each_has)": "none", "Bader_charge_e": -0.12, "spin": 0.86}], "atoms_within_3.5_Å_of_the_moving_O_xyz": "O 0.00 0.00 0.00; O 0.88 0.70 -0.48; Ga -1.09 0.60 -2.22; O -2.28 -0.58 -1.34; O 1.65 0.63 2.07; Ga 2.21 -0.96 1.42; O 1.19 -2.39 0.89; Zn -0.15 0.43 2.88; O -1.45 2.16 -1.33; O 0.44 0.06 -2.99; O 2.92 -0.93 -0.29; O -0.84 2.19 2.18; Zn -1.77 -2.49 -1.04; Zn 1.83 -2.55 -1.03; In -0.92 3.16 0.34; O -0.89 -1.65 2.76; Zn 2.23 2.28 1.29; O -0.01 -2.97 -1.76", "imaginary_wavenumber_cm⁻¹": 76}, "end": {"it_is": "a triplet O₂ molecule", "bonds": ["O–O at 1.208 Å"], "its_anions": [{"atom": "O", "its_metals_(and_how_many_O_each_has)": "none", "Bader_charge_e": -0.09, "spin": 0.9}, {"atom": "O", "its_metals_(and_how_many_O_each_has)": "none", "Bader_charge_e": -0.01, "spin": 0.95}]}, "end_over_the_start_eV": {"r²SCAN": 0.01, "HSE06": -0.06, "DD-PBE0": -0.06, "HISS": -0.05, "HSE06, relaxed": -0.05}, "barrier_eV": {"r²SCAN": 0.21, "HSE06": 0.18, "DD-PBE0": 0.18, "HISS": 0.2, "HSE06, relaxed": 0.19}, "barrier's_range_across_methods": {"eV": 0.03, "percent_of_their_mean": 14}, "zero-point_change_eV": -0.01, "rates": {"100 °C": {"prefactor_THz": 1.6, "log10_of_the_rate_per_second": {"r²SCAN": 9.4, "HSE06": 9.8, "DD-PBE0": 9.7, "HISS": 9.5, "HSE06, relaxed": 9.6}, "range_in_decades": 0.4}, "250 °C": {"prefactor_THz": 1.5, "log10_of_the_rate_per_second": {"r²SCAN": 10.2, "HSE06": 10.4, "DD-PBE0": 10.4, "HISS": 10.2, "HSE06, relaxed": 10.4}, "range_in_decades": 0.3}, "400 °C": {"prefactor_THz": 1.5, "log10_of_the_rate_per_second": {"r²SCAN": 10.6, "HSE06": 10.8, "DD-PBE0": 10.8, "HISS": 10.7, "HSE06, relaxed": 10.8}, "range_in_decades": 0.2}}}], "notes": ["In r²SCAN, HSE06, DD-PBE0, HISS and relaxed HSE06, another charge's lowest form lies under the top of every hop that was found, so it may sooner change its charge in a film that has free electrons. Doing so in place may take more."]}], "note_on_the_runs": "A run of rough relaxations has up to four, with the time of all and the steps of the longest.", "run_times": ["rough r²SCAN relaxations of a search, in our DFT code, 6 runs (170 atoms): 1,032 to 2,795 s each on 8 vCPUs (AMD EPYC 9755, Intel Xeon).", "rough r²SCAN bands, with their saddles and descents, in our DFT code, 9 runs (170 atoms): 764 to 13,087 s each on 8 vCPUs (AMD EPYC, Intel Xeon).", "r²SCAN saddle search and single point, in our DFT code (170 atoms): 528 s on 16 vCPUs (AMD EPYC).", "single points in HSE06, DD-PBE0, HISS, with the search for lower states, in our DFT code, 2 runs (170 atoms): 178 to 214 s each on one H100.", "HSE06 saddle search and single point, in our DFT code (170 atoms): 122 s on one H100.", "r²SCAN relaxation and single point, in our DFT code (170 atoms): 725 s on 16 vCPUs (Intel Xeon).", "HSE06 relaxation and single point, in our DFT code (170 atoms): 69 s on one H100.", "the whole cell's rough r²SCAN force constants, by finite differences, in our DFT code, 2 runs (170 atoms): 322 to 360 s each on one H100."]}